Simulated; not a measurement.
{"formula": "La2Mn3Si5", "space_group": "P-1", "property": "altermagnetism and spin splitting", "method": {"name": "r²SCAN", "program": "dft", "known_error": "Its classing of a given order agreed with a second analysis for all 137 antiferromagnets in our tests, so it is as sure as the calculated order and structure."}, "notes": ["These values belong to the calculated collinear order, which may well not be the real one, and another order would have others.", "The remaining notes are on the crystal's structure and ground state.", "r²SCAN can give a metal moments that are too large, or that the real one lacks, and can choose the wrong order."], "caution": "The crystal's structure or ground state is in some doubt; see the notes after the results.", "values": {"is_altermagnet": false, "largest_spin_moment_within_a_sphere_μB": 3.18, "best_other_order_less_best_altermagnet_meV_per_magnetic_atom": -74}, "structure": {"cell": {"a": 5.811, "b": 8.43, "c": 8.431, "alpha": 94.04, "beta": 109.83, "gamma": 109.75}, "sites": [["La", "2i", 0.2375, 0.3703, 0.1042], ["La", "2i", 0.261, 0.8897, 0.6377], ["Mn", "2i", 0.1004, 0.9486, 0.2407], ["Mn", "2i", 0.2439, 0.5017, 0.4995], ["Mn", "2i", 0.4078, 0.7782, 0.0459], ["Si", "2i", 0.1613, 0.5509, 0.7657], ["Si", "2i", 0.2239, 0.0037, 0.0012], ["Si", "2i", 0.2502, 0.7135, 0.2851], ["Si", "2i", 0.2518, 0.2824, 0.7165], ["Si", "2i", 0.3445, 0.2393, 0.4478]], "relaxed_in": "r²SCAN", "starting_structure": "a guess, made by putting other elements into a known structure and scaling its cell"}, "ground_state": {"method": "r²SCAN", "program": "dft", "energy_above_hull_meV_per_atom": 78, "magnetic_order": "antiferromagnetic", "kind_of_order_is_decided_in_this_method": false}, "notes_on_the_results": {"notes": ["In the calculated order, spins are parallel out to 2.83 Å, and opposed in all of the Mn2–Mn2 pairs at 2.98 Å and in all of the Mn1–Mn3 pairs at 3.37 Å. An element's sites are numbered as they come in the structure. The real crystal's pattern can be another.", "It isn't an altermagnet, since a translation takes one spin's atoms to the other's, which makes the two spins' bands the same at every k-point. Of the orders that were searched, the best altermagnet lies 74 meV per Mn higher. That compares the best order of each sort on the structure and k-points of the search's rougher runs, and so leaves out what each gains by relaxing.", "The remaining notes are on the crystal's structure and ground state.", "The crystal's relaxation began in space group Ibam with 20 atoms in the primitive cell, and didn't keep that symmetry.", "Another structure of this formula, one built by analogy with a form of Tb₂Mn₃Si₅, in space group Pnnm, lies 17 meV per atom below the crystal.", "The magnetic order is undecided, since the lowest states are too close to rank with confidence.", "Against the structure on which the magnetic orders were first compared, the lowest one's relaxation strains the crystal by up to 1.3% and shifts atoms by up to 0.17 Å."]}}